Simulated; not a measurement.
{"formula": "CdAt2", "space_group": "P-3m1", "property": "electric field gradients and quadrupole couplings", "method": {"name": "r²SCAN+rVV10", "program": "dft", "known_error": "In our tests on 74 crystals, 83 quadrupole couplings of various elements lay typically 10% from the measured ones, and within 25% four times in five, though small ones can be far off."}, "notes": ["The gradients are for atoms at rest. Vzz is the tensor's principal value of largest size.", "Spin–orbit coupling is left out, which can move the gradients at and beside At. In our tests it moved some heavy elements' by next to nothing, and Bi's in Bi₂Se₃ by over half.", "We haven't compared a gradient at At with measurement, so the known error doesn't cover it.", "The remaining notes are on the crystal's structure and ground state.", "Nearly all the compounds of At from which the hull is built are copies of like elements' compounds, so a missing competing phase is likelier than usual.", "Spin–orbit coupling, left out unless a result names it, is strong in At. In our r²SCAN tests it raised four astatides' formation energies by 0.2 eV per At atom, lowered KAtF₄'s by as much, and narrowed the astatides' gaps by up to 0.9 eV.", "The gap in r²SCAN+rVV10 is typically 20 to 30% too narrow, by our tests.", "With spin–orbit coupling a gap in r²SCAN+rVV10 is usually too narrow, so it needn't be nearer the real one than the gap without."], "structure": {"cell": {"a": 4.35, "c": 7.065}, "sites": [["Cd", "1a", 0, 0, 0], ["At", "2d", "1/3", "2/3", 0.2534]], "relaxed_in": "r²SCAN+rVV10", "starting_structure": "a guess, made by putting other elements into another crystal's structure, with its cell estimated from like compounds, by learned potentials and a fit to DFT's volumes"}, "values": {"sites": {"Cd": {"Vzz_1e21_V_per_m2": -0.26, "asymmetry": 0.0}, "At": {"Vzz_1e21_V_per_m2": -5.94, "asymmetry": 0.0, "Vzz_axis": "along c"}}}, "ground_state": {"method": "r²SCAN+rVV10", "program": "dft", "energy_above_hull_meV_per_atom": 0, "magnetic_order": "none"}, "notes_on_the_results": {"notes": ["By Löwdin's projections, At's p orbital along the axis of Vzz holds 1.84 electrons, and the two across it 1.83 each on average. These counts move charge from anions to cations, so they compare only between sites with like neighbours, and to about 0.03 electron. In our tests an imbalance of under 0.2 electron followed the gradient poorly."]}, "run_times": {"this_property": ["r²SCAN+rVV10 single point with electric field gradients (3 atoms, 450 k-points): 13 s on 4 vCPUs (Intel Xeon).", "r²SCAN+rVV10 single point (3 atoms, 450 k-points): 17 s on 4 vCPUs (Intel Xeon).", "Together these used 2.0 vCPU-minutes."]}}